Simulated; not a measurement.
{"material": "P4₂/mnm V₈N(100) on I4/mmm Ba₂ZrO₄(001)", "family": "metals on semiconductors and insulators", "design": {"substrate": "Ba2ZrO4", "film": "V8N", "fit": 1}, "method": "One abrupt interface between two stoichiometric slabs in vacuum, at 0 K, with the film strained to the substrate. Indices are on the axes of each space group's standard setting. Each crystal was relaxed beforehand in r²SCAN+rVV10 in VASP. The learned potential PET-MAD ranked its faces and endings, and with D3 chose the arrangement, and but for magnetic metals and some other magnets set the film's thinning and inner displacements and each slab's far face, which DFT holds as they are. r²SCAN+rVV10 in our DFT code (PAW, 480 eV, dipole correction) relaxed up to 6 Å on each side of the interface, and the same atoms of each slab alone, for up to three pairs of endings. The values are those of the pair with the highest work of separation less the cost of its two cuts, which is the potential's less what the bare slabs gain in DFT. Band edges are those of the unstrained bulk crystals in HSE06, plus any spin–orbit shift from r²SCAN in VASP, lined up by the atoms' potentials in each slab's middle, and followed to the interface along any field there.", "check_against_measurements": {"summary": "The barriers were compared with published measurements on 249 pairs, whatever face was measured and with a pair's two barriers related by its measured gap, and were 0.45 eV off for electrons and 0.53 for holes (root mean square), with the largest misses on wide gaps. Their differences between two substrates under one metal beat predicting none, though for electrons only narrowly without the gaps of over 5 eV, but those between two metals on one substrate didn't: they were 0.44 eV off against 0.38, though 70% of those measured at 0.2 eV or more had the right sign. The works were compared with those of 62 pairs, mostly from liquid drops on ceramics or glass and then raised by 28% (the median by which the solid metals' calculated surface energies exceed their liquids' measured surface tensions), and were 0.76 J/m² too high on average, most of all on nitrides, SiC and diamond, and their differences were worse than predicting none (1.04 against 0.54 J/m²). The dipole is unchecked. Where two metals' barriers were calculated to differ by 0.65 eV or more, the measured difference was typically a third of that, so a ranking of metals is the calculation's, and may not hold in real contacts. The 25 electron barriers that were calculated at 0.6 eV or less, with 1.5 eV or more for holes, were 0.5 eV too low on average. About a fifth of the library was added after this comparison: most of its magnets, ordered alloys and semimetals, every crystal of over 24 atoms, and those with Pr, Nd or a noble gas. Eleven electron barriers with those metals, seven of them Cr's, were then 0.77 eV off, or 0.43 without Cr on BN, which was 2.2 eV too low. Three more were stopped unfinished.", "properties": {"electron barrier": {"bar": "missed, with an error in a change of substrate of 0.63 eV, against a bar of 0.40 and 1.31 for predicting no change", "least_change_taken_as_resolved": "0.65 eV"}, "hole barrier": {"bar": "missed, with an error in a change of substrate of 0.80 eV, against a bar of 0.40 and 1.71 for predicting no change", "least_change_taken_as_resolved": "0.8 eV"}}, "failed": {"a barrier's change between two metals on one substrate": "an error of 0.44 eV, against a bar of 0.40 and 0.38 for predicting no change", "work of separation": "an error in a change of 1.04 J/m², against a bar of 0.45 and 0.54 for predicting no change"}}, "known_limit": "Against measurements of liquid metals on crystals with a gap, this method's works of separation did worse than predicting no change. They are those of ideal, clean faces, and can be many times the measured ones, above all on diamond, SiC and nitrides. Our DFT code often warns that a k-mesh, which is shifted off Γ, lacks the crystal's symmetry. For 107 bulk crystals with that warning, the HSE06 gaps were within 0.1 eV of VASP's. Its effect on the slabs is untested.", "warnings": ["Nothing tests how far the two crystals would react in time, or whether this interface could be grown. Other faces, endings or oxygen contents can give very different values."], "caution": "Some of these results are doubtful; see the notes after them.", "substrate": {"formula": "Ba2ZrO4", "space_group": "I4/mmm", "lattice_lengths_A": [4.182, 4.182, 13.431], "face": "(001)", "cells_in_the_ending": 1, "outer_planes_before_relaxing": "BaO, ZrO₂ at 2.1 Å", "on_the_relaxed_bare_face": "each element's outermost atom lies at a depth of 0.0 Å for O, 0.1 Å for Ba and 2.1 Å for Zr", "hse06_gap_eV": 4.61, "r2scan_rvv10_gap_without_spin_orbit_coupling_eV": 3.61, "spin_orbit_coupling_included": true, "bare_ionisation_energy_eV": 4.75, "bare_electron_affinity_eV": 0.14}, "film": {"formula": "V8N", "space_group": "P4_2/mnm", "lattice_lengths_A": [8.673, 8.673, 2.954], "face": "(100)", "cells_in_the_ending": 1, "outer_planes_before_relaxing": "V₂, V₂ at 0.4 Å, N at 1.4 Å, V₃ at 2.4 Å", "on_the_relaxed_bare_face": "each element's outermost atom lies at a depth of 0.0 Å for V and 1.3 Å for N", "note": "The lattice lengths are the unstrained crystal's, and the bare levels the strained film's.", "bare_work_function_eV": 4.77}, "fit": "2 cells of V₈N(100) on 3 of Ba₂ZrO₄(001), with [001] along [1-10], in 52.5 Å² and 117 atoms; the film is strained by +2.3% and +0.1% in the plane and −1.3% along its normal", "values": {"electron_barrier_eV": 0.24, "hole_barrier_eV": 4.37, "work_of_separation_J_per_m2": 1.39, "shortest_distance_across_A": 1.87, "interface_dipole_eV": 4.4}, "standard_errors": {}, "definitions": {"electron_barrier_eV": "The substrate's conduction edge less the Fermi level.", "hole_barrier_eV": "The Fermi level less the substrate's valence edge.", "work_of_separation_J_per_m2": "The energy to part the interface into two relaxed slabs, with the film still strained.", "shortest_distance_across_A": "The shortest distance between an atom of the substrate and one of the film.", "interface_dipole_eV": "How far joining raises the film's levels against the substrate's, from where a common vacuum level puts them."}, "search": ["the learned potential PET-MAD, with D3's dispersion, relaxed 30 placings of 3 pairs of endings, and has a work of separation of 1.53 J/m² for this one", "Ba₂ZrO₄ ends, before relaxing and in one cell of its face, in BaO, ZrO₂ at 2.1 Å", "V₈N ends, before relaxing and in one cell of its face, in V₂, V₂ at 0.4 Å, N at 1.4 Å, V₃ at 2.4 Å"], "other_endings": ["in the same DFT with V₈N ending in V₂, V₂ at 2.0 Å, V₂ at 2.2 Å (the cut goes through a plane of V₄, and leaves it partly filled, with V₂), which ranks 0.30 J/m² behind: electron barrier 0.80 eV, hole barrier 3.81 eV, dipole +3.04 eV and work of separation 1.34 J/m², with a bare work function of 3.97 eV for V₈N and V–O nearest across (its joined cell's furthest atom, of V, moved 0.63 Å)", "in the same DFT with V₈N ending in V₂, N at 1.0 Å, V₃ at 2.0 Å, V at 2.4 Å (the cut goes through a plane of V₃, and leaves it partly filled, with V₂), which ranks 0.41 J/m² behind: electron barrier 0.54 eV, hole barrier 4.07 eV, dipole +3.30 eV and work of separation 1.26 J/m², with a bare work function of 3.98 eV for V₈N and V–O nearest across (its joined cell's furthest atom, of V, moved 0.55 Å; less sure, for a field in a slab)"], "bonding": "shortest distance across 1.87 Å (V–O, the film's atom first); contacts within 1.17 times their covalent radii and 0.7 Å of both atoms' shortest: V–O 5.7 per nm² at 1.87–2.03 Å, V–Ba 9.5 per nm² at 2.89–3.48 Å", "structure": {"cell_A": [[4.182, 4.182, 0.0], [-8.363, 4.182, 0.0], [0.0, 0.0, 44.8]], "symbols": "O Ba Zr O O Ba O O Ba Zr O O Ba O O Ba Zr O O Ba O O Ba Zr O O Ba O O Ba Zr O O Ba O O Ba Zr O O Ba O O Ba Zr O O Ba O O Ba Zr O O Ba O O Ba Zr O O Ba O V V V V N V V V V V V V V N V V V V V V V V N V V V V V V V V N V V V V V V V V N V V V V V V V V N V V V V", "substrate_atoms": 63, "positions_from_the_learned_potential_A": [[-4.19, 4.19, 6.84], [-2.09, 6.28, 6.96], [-4.18, 4.18, 8.9], [-2.1, 4.18, 8.91], [-4.19, 6.27, 8.91], [-2.09, 6.27, 10.91], [-4.19, 4.19, 11.05], [-2.09, 6.27, 13.52], [-4.18, 4.18, 13.65], [-2.09, 6.27, 15.63], [-4.18, 6.27, 15.63], [-2.09, 4.18, 15.63], [-4.18, 4.18, 17.62], [-2.09, 6.27, 17.75], [-4.1, 4.08, 20.3], [-2.07, 6.25, 20.33], [-4.19, 4.2, 22.36], [-2.09, 4.16, 22.49], [-4.18, 6.27, 22.21], [-1.99, 6.19, 24.28], [-4.42, 4.44, 24.55], [4.17, 4.19, 6.84], [-6.27, 6.28, 6.96], [-0.0, 0.0, 8.9], [-6.28, 4.18, 8.91], [-0.01, 2.09, 8.91], [2.09, 2.09, 10.91], [-0.01, 0.01, 11.05], [2.09, 2.09, 13.52], [0.0, 0.0, 13.65], [2.09, 2.09, 15.63], [-0.0, 2.09, 15.63], [-6.27, 4.18, 15.63], [0.0, 0.0, 17.62], [2.09, 2.09, 17.75], [-0.06, 0.06, 20.22], [2.09, 2.09, 20.31], [-4.17, 8.34, 22.26], [-6.27, 4.17, 22.22], [-0.02, 2.09, 22.4], [2.01, 2.15, 24.23], [-4.01, 8.18, 24.41], [-0.01, 4.19, 6.84], [-2.09, 2.09, 6.96], [-0.0, 4.18, 8.9], [2.09, 4.18, 8.91], [-0.01, 6.27, 8.91], [-2.09, 2.09, 10.91], [-0.01, 4.19, 11.05], [-2.09, 2.09, 13.52], [-0.0, 4.18, 13.65], [-2.09, 2.09, 15.63], [0.0, 6.27, 15.63], [2.09, 4.18, 15.63], [-0.0, 4.18, 17.62], [-2.09, 2.09, 17.75], [-0.03, 4.21, 20.34], [-2.11, 2.1, 20.36], [0.0, 4.18, 22.37], [2.09, 4.18, 22.4], [-4.16, 2.09, 22.49], [-2.03, 2.03, 24.44], [0.03, 4.15, 24.68], [-0.79, 0.78, 37.96], [1.04, 5.21, 37.59], [-3.57, 3.56, 37.49], [-6.16, 4.05, 37.33], [-5.99, 5.98, 36.81], [2.73, 3.53, 35.72], [-1.99, 1.99, 35.61], [-4.58, 2.48, 35.51], [-5.02, 5.01, 35.32], [1.31, 4.97, 33.68], [-0.4, 0.4, 33.47], [-6.2, 4.1, 33.33], [-3.53, 3.52, 33.33], [0.32, 5.95, 32.36], [-2.11, 2.1, 31.43], [2.66, 3.58, 31.39], [-5.22, 5.21, 31.22], [-4.85, 2.75, 31.04], [-0.66, 0.65, 29.5], [1.05, 5.21, 29.2], [-3.63, 3.63, 29.12], [-6.29, 4.18, 28.9], [-5.88, 5.87, 27.85], [2.56, 3.61, 27.36], [-2.06, 2.08, 27.35], [-4.6, 2.5, 27.31], [-4.75, 4.8, 26.43], [1.3, 2.87, 37.96], [-1.05, 3.12, 37.59], [-1.48, 5.65, 37.49], [-4.06, 6.14, 37.33], [-3.9, 8.07, 36.81], [0.64, 1.44, 35.72], [0.1, 4.08, 35.61], [-2.49, 4.57, 35.51], [-2.93, 7.1, 35.32], [-0.79, 2.87, 33.68], [1.69, 2.49, 33.47], [-4.11, 6.19, 33.33], [-1.44, 5.61, 33.33], [-1.77, 3.86, 32.36], [-0.01, 4.19, 31.39], [0.59, 1.52, 31.39], [-3.14, 7.32, 31.24], [-2.75, 4.85, 31.04], [1.51, 2.66, 29.43], [-1.03, 3.13, 29.2], [-1.52, 5.71, 29.15], [-4.2, 6.3, 28.91], [-3.91, 8.09, 28.07], [0.56, 1.6, 27.36], [0.06, 4.12, 26.57], [-2.5, 4.65, 27.31], [-3.66, 7.8, 26.17]], "relaxed_positions_A": [[-4.19, 4.19, 6.84], [-2.09, 6.28, 6.96], [-4.18, 4.18, 8.9], [-2.1, 4.18, 8.91], [-4.19, 6.27, 8.91], [-2.09, 6.27, 10.91], [-4.19, 4.19, 11.05], [-2.09, 6.27, 13.52], [-4.18, 4.18, 13.65], [-2.09, 6.27, 15.63], [-4.18, 6.27, 15.63], [-2.09, 4.18, 15.63], [-4.18, 4.18, 17.62], [-2.09, 6.27, 17.75], [-4.11, 4.11, 20.27], [-2.06, 6.25, 20.37], [-4.2, 4.2, 22.39], [-2.09, 4.17, 22.44], [-4.17, 6.27, 22.2], [-1.97, 6.15, 24.31], [-4.45, 4.45, 24.53], [4.17, 4.19, 6.84], [-6.27, 6.28, 6.96], [-0.0, 0.0, 8.9], [-6.28, 4.18, 8.91], [-0.01, 2.09, 8.91], [2.09, 2.09, 10.91], [-0.01, 0.01, 11.05], [2.09, 2.09, 13.52], [0.0, 0.0, 13.65], [2.09, 2.09, 15.63], [0.0, 2.09, 15.63], [-6.27, 4.18, 15.63], [0.0, 0.0, 17.62], [2.09, 2.09, 17.75], [-0.04, 0.04, 20.2], [2.1, 2.08, 20.35], [-4.15, 8.33, 22.27], [-6.27, 4.17, 22.2], [-0.0, 2.08, 22.36], [2.01, 2.18, 24.26], [-3.98, 8.16, 24.4], [-0.01, 4.19, 6.84], [-2.09, 2.09, 6.96], [-0.0, 4.18, 8.9], [2.09, 4.18, 8.91], [-0.01, 6.27, 8.91], [-2.09, 2.09, 10.91], [-0.01, 4.19, 11.05], [-2.09, 2.09, 13.52], [0.0, 4.18, 13.65], [-2.09, 2.09, 15.63], [0.0, 6.27, 15.63], [2.09, 4.18, 15.63], [0.0, 4.18, 17.62], [-2.09, 2.09, 17.75], [-0.03, 4.21, 20.3], [-2.11, 2.11, 20.4], [0.0, 4.18, 22.36], [2.1, 4.18, 22.36], [-4.16, 2.09, 22.44], [-2.0, 2.0, 24.43], [0.02, 4.16, 24.63], [-0.78, 0.77, 37.95], [1.05, 5.2, 37.58], [-3.56, 3.55, 37.48], [-6.15, 4.04, 37.32], [-5.99, 5.97, 36.8], [2.74, 3.52, 35.71], [-1.99, 1.97, 35.6], [-4.57, 2.46, 35.5], [-5.02, 5.0, 35.31], [1.31, 4.95, 33.67], [-0.39, 0.38, 33.46], [-6.19, 4.08, 33.32], [-3.52, 3.5, 33.32], [0.32, 5.94, 32.35], [-2.11, 2.1, 31.4], [2.66, 3.59, 31.4], [-5.22, 5.21, 31.24], [-4.84, 2.73, 31.02], [-0.67, 0.67, 29.5], [1.03, 5.23, 29.14], [-3.65, 3.64, 29.1], [-6.3, 4.19, 28.92], [-5.9, 5.9, 27.9], [2.6, 3.63, 27.36], [-2.09, 2.08, 27.31], [-4.66, 2.55, 27.29], [-4.87, 4.87, 26.47], [1.31, 2.86, 37.95], [-1.04, 3.11, 37.58], [-1.47, 5.64, 37.48], [-4.06, 6.13, 37.32], [-3.89, 8.06, 36.8], [0.65, 1.43, 35.71], [0.1, 4.06, 35.6], [-2.48, 4.55, 35.5], [-2.92, 7.09, 35.31], [-0.78, 2.86, 33.67], [1.7, 2.47, 33.46], [-4.1, 6.17, 33.32], [-1.43, 5.6, 33.32], [-1.77, 3.85, 32.35], [-0.02, 4.19, 31.37], [0.6, 1.52, 31.39], [-3.14, 7.31, 31.27], [-2.74, 4.83, 31.02], [1.5, 2.68, 29.46], [-1.05, 3.14, 29.14], [-1.54, 5.71, 29.09], [-4.19, 6.31, 28.93], [-3.9, 8.09, 28.07], [0.55, 1.58, 27.36], [0.04, 4.14, 26.57], [-2.54, 4.64, 27.29], [-3.58, 7.77, 26.18]], "largest_force_eV_per_A": 0.031}, "notes_on_the_results": {"warnings": ["The slab of Ba₂ZrO₄ carries a field, by which its levels are put 0.28 eV lower at the interface than in its middle. The values are less sure for that."]}, "run_times": ["structure search with the learned potential PET-MAD and D3 (117 atoms): 197 s on 16 vCPUs (AMD EPYC).", "r²SCAN+rVV10 potentials and edges of a bulk crystal in our DFT code (7 atoms): 8 s on 16 vCPUs (AMD EPYC).", "HSE06 band edges of a bulk crystal in our DFT code (7 atoms): 9 s on 16 vCPUs (AMD EPYC).", "r²SCAN+rVV10 relaxation of a slab in our DFT code (117 atoms): 3,729 s on 16 vCPUs (AMD EPYC).", "r²SCAN+rVV10 single point of a slab in our DFT code, 2 runs (117 atoms): 1,657 to 3,405 s each on 16 vCPUs (AMD EPYC).", "r²SCAN+rVV10 relaxation of a slab in our DFT code, 4 runs (54 to 63 atoms): 55 to 173 s each on 16 vCPUs (AMD EPYC, Intel Xeon).", "r²SCAN+rVV10 single point of a slab in our DFT code, 5 runs (54 to 117 atoms): 71 to 223 s each on 16 vCPUs (AMD EPYC, Intel Xeon).", "r²SCAN+rVV10 relaxation of a slab in our DFT code, 2 runs (117 atoms): 1,519 to 2,217 s each on 16 vCPUs (AMD EPYC, Intel Xeon)."]}